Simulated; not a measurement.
{"series": "Clusters of 3 atoms on W(110), with half a layer of O in threefold hollows (2×1)", "what_changes": "the metal", "about": "These values are gathered from the members' own records, and the series may have further members that aren't given here. A pair of members is compared in the methods that have both. The methods disagree on it if two put it in opposite orders, each by more than any stated margin, and it's otherwise too close to tell if one is within that margin. Signs are counted likewise. A percentage is null where the mean size is within the margin. Agreement between methods doesn't show that they're right.", "quantities": [{"quantity": "heaped less flat, for the whole cluster (positive if flat is lower), in eV", "methods_and_checks": ["Slab DFT in our DFT code, on the lowest flat and heaped clusters that a search with learned potentials and DFT found. Each semilocal method relaxed those, and any hybrid's or VASP's values are single points. A positive binding is a gain. One that breaks or much stretches a bond of the slab counts as reacted, and is used only where no other was found, or where most clusters react. A cluster is heaped if an atom sits on top of others, or stands over 1.2 Å above one and clearly further from the slab, so an upright one counts. Any other is called flat, and can be tilted, puckered or even three-dimensional. Either may be a saddle. This method missed our own marks against measurements. In r²SCAN+rVV10, dimers' binding on metals had a median error of 47% (0.09 eV; always guessing the measured median gives 34%), too strong in 6 of 14, with the right sign in 10 of 11 changes over 0.1 eV. Lone atoms' binding, nearly all on metals, had a median error of 26% (0.53 eV; always guessing the measured median gives 15%), too strong in 21 of 26, with the right sign in 48 of 62 changes over 0.1 eV. Whether the flat cluster of six is the lower gave the observed wetting in 50 of 59 pairs, and wrongly said 'wets' in 9 and 'does not wet' in 0, while guessing that metals alone are wetted gets 50. No nitride, silica or passivated face was among these. The search can miss a form's lowest cluster, and the slab, its mesh or a sheet's cell can be too small. A search of twice the effort from another seed, on 25 random pairs whose surface mostly stays intact, ended over 0.1 eV lower for 8 of 129 structures and as much higher for 1 (by at most 1.2 eV, or 11% of that one's binding against free atoms). It found 6 forms that the first hadn't, and missed 3. With a denser mesh (and a metal one layer thicker) or a wider sheet, the binding per atom of 12 clusters of four against free atoms moved by at most 0.09 eV (2%). Heaped less flat moved by at most 0.11 eV (10% of its mean size), but for one case whose new search missed the lowest heap, by 2.0 eV."], "members": [{"member": "Ag", "r²SCAN+rVV10": 0.72, "RPBE": 0.27, "PBEsol": 0.67}, {"member": "Au", "r²SCAN+rVV10": 0.79, "RPBE": 0.31, "PBEsol": 0.74}, {"member": "Bi", "r²SCAN+rVV10": 1.5, "RPBE": 1.19, "PBEsol": 1.68}, {"member": "Cu", "r²SCAN+rVV10": 0.99, "RPBE": 0.58, "PBEsol": 0.99}, {"member": "In", "r²SCAN+rVV10": 0.87, "RPBE": 0.52, "PBEsol": 0.77}, {"member": "Pt", "note": "A reacted structure lies 1.1 eV lower in r²SCAN+rVV10. Its own record lists doubts.", "r²SCAN+rVV10": 2.11, "RPBE": 1.65, "PBEsol": 1.99}, {"member": "Sn", "note": "Its own record lists doubts.", "r²SCAN+rVV10": 0.86, "RPBE": 0.56, "PBEsol": 0.83}], "agreement": {"margin": 0.05, "all methods": {"on_each_member's_sign": {"agree": 7, "disagree": 0}, "on_each_pair's_order": {"agree": 17, "disagree": 0, "too_close_to_tell": 4}}, "RPBE against r²SCAN+rVV10": {"on_each_member's_sign": {"agree": 7, "disagree": 0}, "on_each_pair's_order": {"agree": 18, "disagree": 0, "too_close_to_tell": 3}, "mean_difference": -0.394, "mean_absolute_difference_as_percent_of_the_mean_size": 35.2, "mean_absolute_difference_in_changes_between_members_as_percent_of_their_mean_size": 16.4}, "PBEsol against r²SCAN+rVV10": {"on_each_member's_sign": {"agree": 7, "disagree": 0}, "on_each_pair's_order": {"agree": 19, "disagree": 0, "too_close_to_tell": 2}, "mean_difference": -0.0243, "mean_absolute_difference_as_percent_of_the_mean_size": 6.8, "mean_absolute_difference_in_changes_between_members_as_percent_of_their_mean_size": 19.6}}}, {"quantity": "binding per atom, against lone adatoms, in eV", "methods_and_checks": ["Slab DFT in our DFT code, on the lowest flat and heaped clusters that a search with learned potentials and DFT found. Each semilocal method relaxed those, and any hybrid's or VASP's values are single points. A positive binding is a gain. One that breaks or much stretches a bond of the slab counts as reacted, and is used only where no other was found, or where most clusters react. A cluster is heaped if an atom sits on top of others, or stands over 1.2 Å above one and clearly further from the slab, so an upright one counts. Any other is called flat, and can be tilted, puckered or even three-dimensional. Either may be a saddle. This method missed our own marks against measurements. In r²SCAN+rVV10, dimers' binding on metals had a median error of 47% (0.09 eV; always guessing the measured median gives 34%), too strong in 6 of 14, with the right sign in 10 of 11 changes over 0.1 eV. Lone atoms' binding, nearly all on metals, had a median error of 26% (0.53 eV; always guessing the measured median gives 15%), too strong in 21 of 26, with the right sign in 48 of 62 changes over 0.1 eV. Whether the flat cluster of six is the lower gave the observed wetting in 50 of 59 pairs, and wrongly said 'wets' in 9 and 'does not wet' in 0, while guessing that metals alone are wetted gets 50. No nitride, silica or passivated face was among these. The search can miss a form's lowest cluster, and the slab, its mesh or a sheet's cell can be too small. A search of twice the effort from another seed, on 25 random pairs whose surface mostly stays intact, ended over 0.1 eV lower for 8 of 129 structures and as much higher for 1 (by at most 1.2 eV, or 11% of that one's binding against free atoms). It found 6 forms that the first hadn't, and missed 3. With a denser mesh (and a metal one layer thicker) or a wider sheet, the binding per atom of 12 clusters of four against free atoms moved by at most 0.09 eV (2%). Heaped less flat moved by at most 0.11 eV (10% of its mean size), but for one case whose new search missed the lowest heap, by 2.0 eV."], "members": [{"member": "Ag", "r²SCAN+rVV10": 0.16, "RPBE": 0.09, "PBEsol": 0.17}, {"member": "Al", "note": "The surface reacts, and a lower structure may well have been missed.", "r²SCAN+rVV10": 0.75, "RPBE": 0.85, "PBEsol": 0.64}, {"member": "Au", "r²SCAN+rVV10": 0.15, "RPBE": 0.07, "PBEsol": 0.17}, {"member": "Bi", "r²SCAN+rVV10": -0.04, "RPBE": -0.05, "PBEsol": -0.03}, {"member": "Cu", "r²SCAN+rVV10": 0.26, "RPBE": 0.18, "PBEsol": 0.24}, {"member": "Fe", "note": "The surface reacts, and a lower structure may well have been missed.", "r²SCAN+rVV10": 0.47, "RPBE": 0.58}, {"member": "In", "r²SCAN+rVV10": 0.1, "RPBE": -0.01, "PBEsol": 0.08}, {"member": "Ir", "note": "The surface reacts, and a lower structure may well have been missed.", "r²SCAN+rVV10": 0.07, "RPBE": -0.05, "PBEsol": 0.15}, {"member": "Mg", "note": "The surface reacts, and a lower structure may well have been missed.", "r²SCAN+rVV10": 0.34, "RPBE": 0.44, "PBEsol": 0.31}, {"member": "Mn", "note": "The surface reacts, and a lower structure may well have been missed.", "r²SCAN+rVV10": 0.47, "RPBE": 0.57, "PBEsol": 0.65}, {"member": "Mo", "note": "The surface reacts, and a lower structure may well have been missed.", "r²SCAN+rVV10": 1.24, "RPBE": 1.11, "PBEsol": 1.24}, {"member": "Nb", "note": "In RPBE a structure is from another search. The surface reacts, and a lower structure may well have been missed.", "r²SCAN+rVV10": 0.96, "RPBE": 0.93, "PBEsol": 0.98}, {"member": "Ni", "note": "Its own record lists doubts.", "r²SCAN+rVV10": 0.21, "RPBE": 0.15}, {"member": "Pd", "note": "Its own record lists doubts.", "r²SCAN+rVV10": 0.13, "RPBE": 0.08, "PBEsol": 0.15}, {"member": "Pt", "note": "A reacted structure lies 1.1 eV lower in r²SCAN+rVV10. Its own record lists doubts.", "r²SCAN+rVV10": 0.18, "RPBE": 0.12, "PBEsol": 0.2}, {"member": "Re", "note": "The surface reacts, and a lower structure may well have been missed.", "r²SCAN+rVV10": 1.07, "RPBE": 0.73, "PBEsol": 0.98}, {"member": "Rh", "note": "The surface reacts, and a lower structure may well have been missed.", "r²SCAN+rVV10": 0.25, "RPBE": 0.14, "PBEsol": 0.27}, {"member": "Ru", "note": "The surface reacts, and a lower structure may well have been missed.", "r²SCAN+rVV10": 0.26, "RPBE": 0.13, "PBEsol": 0.25}, {"member": "Sb", "note": "Its own record lists doubts.", "r²SCAN+rVV10": -0.06, "RPBE": -0.05, "PBEsol": -0.03}, {"member": "Sn", "note": "Its own record lists doubts.", "r²SCAN+rVV10": 0.0, "RPBE": -0.03, "PBEsol": 0.01}, {"member": "Ta", "note": "The surface reacts, and a lower structure may well have been missed.", "r²SCAN+rVV10": 1.17, "RPBE": 1.2, "PBEsol": 1.1}, {"member": "Ti", "note": "The surface reacts, and a lower structure may well have been missed.", "r²SCAN+rVV10": 0.91, "RPBE": 0.97, "PBEsol": 0.89}, {"member": "W", "note": "The surface reacts, and a lower structure may well have been missed.", "r²SCAN+rVV10": 1.34, "RPBE": 1.16, "PBEsol": 1.26}, {"member": "Zn", "r²SCAN+rVV10": 0.27, "RPBE": 0.18, "PBEsol": 0.23}], "agreement": {"margin": 0.04, "RPBE against r²SCAN+rVV10": {"on_each_member's_sign": {"agree": 20, "disagree": 1, "too_close_to_tell": 3}, "on_each_pair's_order": {"agree": 238, "disagree": 4, "too_close_to_tell": 34}, "mean_difference": -0.0488, "mean_absolute_difference_as_percent_of_the_mean_size": 20.2, "mean_absolute_difference_in_changes_between_members_as_percent_of_their_mean_size": 23.8}, "PBEsol against r²SCAN+rVV10": {"on_each_member's_sign": {"agree": 19, "disagree": 0, "too_close_to_tell": 3}, "on_each_pair's_order": {"agree": 206, "disagree": 0, "too_close_to_tell": 25}, "mean_difference": -0.00318, "mean_absolute_difference_as_percent_of_the_mean_size": 8.9, "mean_absolute_difference_in_changes_between_members_as_percent_of_their_mean_size": 12.6}}}, {"quantity": "energy per atom over the bulk metal, in eV", "methods_and_checks": ["Slab DFT in our DFT code, on the lowest flat and heaped clusters that a search with learned potentials and DFT found. Each semilocal method relaxed those, and any hybrid's or VASP's values are single points. A positive binding is a gain. One that breaks or much stretches a bond of the slab counts as reacted, and is used only where no other was found, or where most clusters react. A cluster is heaped if an atom sits on top of others, or stands over 1.2 Å above one and clearly further from the slab, so an upright one counts. Any other is called flat, and can be tilted, puckered or even three-dimensional. Either may be a saddle. This method missed our own marks against measurements. In r²SCAN+rVV10, dimers' binding on metals had a median error of 47% (0.09 eV; always guessing the measured median gives 34%), too strong in 6 of 14, with the right sign in 10 of 11 changes over 0.1 eV. Lone atoms' binding, nearly all on metals, had a median error of 26% (0.53 eV; always guessing the measured median gives 15%), too strong in 21 of 26, with the right sign in 48 of 62 changes over 0.1 eV. Whether the flat cluster of six is the lower gave the observed wetting in 50 of 59 pairs, and wrongly said 'wets' in 9 and 'does not wet' in 0, while guessing that metals alone are wetted gets 50. No nitride, silica or passivated face was among these. The search can miss a form's lowest cluster, and the slab, its mesh or a sheet's cell can be too small. A search of twice the effort from another seed, on 25 random pairs whose surface mostly stays intact, ended over 0.1 eV lower for 8 of 129 structures and as much higher for 1 (by at most 1.2 eV, or 11% of that one's binding against free atoms). It found 6 forms that the first hadn't, and missed 3. With a denser mesh (and a metal one layer thicker) or a wider sheet, the binding per atom of 12 clusters of four against free atoms moved by at most 0.09 eV (2%). Heaped less flat moved by at most 0.11 eV (10% of its mean size), but for one case whose new search missed the lowest heap, by 2.0 eV."], "members": [{"member": "Ag", "r²SCAN+rVV10": 0.5, "RPBE": 0.31, "PBEsol": 0.46}, {"member": "Al", "note": "The surface reacts, and a lower structure may well have been missed.", "r²SCAN+rVV10": -0.37, "RPBE": -0.37, "PBEsol": -0.23}, {"member": "Au", "r²SCAN+rVV10": 0.18, "RPBE": 0.02, "PBEsol": 0.17}, {"member": "Cu", "r²SCAN+rVV10": 0.69, "RPBE": 0.53, "PBEsol": 0.65}, {"member": "Fe", "note": "The surface reacts, and a lower structure may well have been missed.", "r²SCAN+rVV10": 0.89, "RPBE": 0.73}, {"member": "Ir", "note": "The surface reacts, and a lower structure may well have been missed.", "r²SCAN+rVV10": 0.7, "RPBE": 0.54, "PBEsol": 0.68}, {"member": "Mg", "note": "The surface reacts, and a lower structure may well have been missed.", "r²SCAN+rVV10": -0.58, "RPBE": -0.4, "PBEsol": -0.44}, {"member": "Mo", "note": "The surface reacts, and a lower structure may well have been missed.", "r²SCAN+rVV10": 0.87, "RPBE": 0.72, "PBEsol": 0.86}, {"member": "Nb", "note": "In RPBE a structure is from another search. The surface reacts, and a lower structure may well have been missed.", "r²SCAN+rVV10": 0.02, "RPBE": -0.09, "PBEsol": 0.1}, {"member": "Ni", "note": "Its own record lists doubts.", "r²SCAN+rVV10": 0.75, "RPBE": 0.57}, {"member": "Pd", "note": "Its own record lists doubts.", "r²SCAN+rVV10": 0.08, "RPBE": -0.06, "PBEsol": 0.1}, {"member": "Pt", "note": "A reacted structure lies 1.1 eV lower in r²SCAN+rVV10. Its own record lists doubts.", "r²SCAN+rVV10": 0.13, "RPBE": 0.0, "PBEsol": 0.19}, {"member": "Re", "note": "The surface reacts, and a lower structure may well have been missed.", "r²SCAN+rVV10": 1.47, "RPBE": 1.25, "PBEsol": 1.49}, {"member": "Rh", "note": "The surface reacts, and a lower structure may well have been missed.", "r²SCAN+rVV10": 0.1, "RPBE": -0.03, "PBEsol": 0.14}, {"member": "Ru", "note": "The surface reacts, and a lower structure may well have been missed.", "r²SCAN+rVV10": 0.97, "RPBE": 0.87, "PBEsol": 1.04}, {"member": "Ta", "note": "The surface reacts, and a lower structure may well have been missed.", "r²SCAN+rVV10": 0.07, "RPBE": -0.13, "PBEsol": 0.18}, {"member": "Ti", "note": "The surface reacts, and a lower structure may well have been missed.", "r²SCAN+rVV10": -1.12, "RPBE": -1.19, "PBEsol": -0.98}, {"member": "W", "note": "The surface reacts, and a lower structure may well have been missed.", "r²SCAN+rVV10": 1.0, "RPBE": 0.63, "PBEsol": 0.99}, {"member": "Zn", "r²SCAN+rVV10": 0.29, "RPBE": 0.2, "PBEsol": 0.28}], "agreement": {"margin": 0.04, "RPBE against r²SCAN+rVV10": {"on_each_member's_sign": {"agree": 13, "disagree": 2, "too_close_to_tell": 4}, "on_each_pair's_order": {"agree": 156, "disagree": 2, "too_close_to_tell": 13}, "mean_difference": -0.134, "mean_absolute_difference_as_percent_of_the_mean_size": 26.9, "mean_absolute_difference_in_changes_between_members_as_percent_of_their_mean_size": 14.9}, "PBEsol against r²SCAN+rVV10": {"on_each_member's_sign": {"agree": 16, "disagree": 0, "too_close_to_tell": 1}, "on_each_pair's_order": {"agree": 124, "disagree": 0, "too_close_to_tell": 12}, "mean_difference": 0.04, "mean_absolute_difference_as_percent_of_the_mean_size": 10.5, "mean_absolute_difference_in_changes_between_members_as_percent_of_their_mean_size": 10.2}}}]}